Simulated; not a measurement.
{"property": "local vibrational modes of a defect", "host": "wurtzite ZnO", "formula": "ZnO", "defect": "Na on a site of Zn paired with S on a site of O", "symbol": "Na_Zn–S_O", "charge": "+1", "space_group_of_the_host": "P6_3mc", "series": ["Local modes of S on a site of O paired with another defect, in wurtzite ZnO", "Local modes of Na_Zn–S_O in wurtzite ZnO, by charge", "Local modes of Na_Zn–S_O(+1) across hosts"], "method": "Every value is calculated by DFT, and not measured, in the plane-wave PAW program VASP 6.6.1, and is in the meta-GGA r²SCAN unless it's under another method's name. The cell has 72 sites, on the lattice of r²SCAN in our DFT code, with one mean-value k-point, a cutoff of 500 eV and the PAW files Na_pv, O_GW_new, S_GW and Zn_GW. Its charge has a uniform background, and its forces no correction for that. Each run began with a rough one in PBEsol, from neutral atoms, whose mismatch in charge can set off a BRMIX warning there. The form and spin that it starts from were the lowest at this charge in HSE06, in a search of many sites, shapes and spins in our DFT code, on an earlier build, in which this charge is stable for some Fermi levels. That leaves out states whose carrier spreads into the host's bands. Such a search misses a lower form in about 4% of cases. r²SCAN relaxed that start, and moved the light atom (S#1) by ±0.02 Å along three axes. The other force constants began as the perfect supercell's in r²SCAN, with guessed springs for new bonds. Those that a local mode needs were then calculated, by further moves along it, until at least 95% of it lay along calculated moves. That analysis is by our own code. To compare methods, the screened hybrid HSE06 and the GGAs PBEsol and RPBE were each set to relax the defect in that cell, and to move it there along the highest of those modes, up to three (only the highest of a degenerate set), allowing for a small change in their shape. All keep that one lattice. Each method's own would change its values. There is no dispersion term, spin–orbit coupling, temperature or zero-point expansion of the lattice.", "lab_check": "For modes of heavier atoms, r²SCAN passed a check against 45 measured lines in semiconductors, with none in an oxide. It found no mode for one. Its harmonic values of the rest were 2.0% off on average and 9% at worst, and its changes between defects in one host were 8% off, with the right sign in 269 of the 270 that were over 3%. HSE06 was about 2% off, and PBEsol and RPBE 3 to 4% too low. Over both H and heavier atoms, 45 isotope shifts were 4.6% off. Most of the measured lines were read in abstracts, reviews and tables, and no mode in a gap of the host's bands was among them.", "known_error": "In 95 defects in oxides, nitrides and other crystals with wide gaps, a cell of about twice this size changed local modes by 0.5% on average and 2.6% at most, but for one that relaxed otherwise. A 2×2×2 k-mesh changed those of about 120 defects by 0.2% on average and 3% at most. Harder PAW files at 950 eV changed 115 defects' modes by 0.5% on average and 7% at most. Moving every atom changed three defects' by at most 0.2%. A mode near a band's edge can count as local in one cell and not in another, and one can be missed if it's weakly localised, above all in a gap, or if it lies mostly on a displaced neighbour. Under 1,000 cm⁻¹ HSE06's values, which come from its forces, are now and then rough. ", "definitions": "A local mode here lies outside the perfect crystal's phonon bands (over 1% above their top, or in a gap and 2.5% clear of them), and has at least 30% of its kinetic energy on the light atoms and their neighbours. The defect's other atoms may have modes of their own, which are given apart, and only where they were calculated and lie over 2% above the bands. The point group is that of the atoms within about 3 Å of the defect, to 0.05 Å. Modes that it makes degenerate are given as one, at their mean, since the cell's shape and its k-points can split them, and can lower the point group too. Wavenumbers are harmonic unless they're called anharmonic, and are for each element's commonest isotope. Whether a mode shows in infrared absorption or Raman scattering isn't calculated. A light atom's force constants and own wavenumbers are with every other atom held, along its three principal axes, and aren't lines of a spectrum. Its quartiles are those of the wavenumbers among which its kinetic energy along that axis is shared once all atoms move. Inside the host's bands these are rough, since they rest mostly on the perfect crystal's force constants, and are no sharp lines. A small v is a vacancy.", "notes": ["In the search this charge was stable over less than 0.15 eV of Fermi levels in HSE06 and not stable in r²SCAN, so it may not occur in equilibrium.", "RPBE has no values, as by our test it relaxed to another structure, or put the unpaired electrons elsewhere."], "structure_in_r²SCAN": {"shape": "One Na lies between the sites, with 6 O at 2.17 to 2.80 Å, 4 Zn at 2.59 to 2.81 Å and 1 S at 2.71 Å. One S lies 0.68 Å from a 4-fold site of O, with 1 O at 1.72 Å, 2 Zn at 2.29 to 2.31 Å and 1 Na at 2.71 Å. A 4-fold site of Zn is empty, 1.27 Å from the Na and 1.46 Å from the S. Those two atoms are 2.71 Å apart. Of the host's other atoms, these have drawn apart: Zn–O from 1.97 to 3.40 Å.", "point_group": "C1", "atoms_Å": {"S#1": "0.000 0.000 0.000", "O#2": "-1.701 -0.211 -0.165", "Zn#3": "0.662 -2.090 0.663", "Zn#4": "0.643 -0.009 -2.214", "Na#5": "-1.939 1.517 1.142"}, "largest_force_left_eV/Å": 0.008}, "electrons_in_r²SCAN": {"net_spin_μB": 0, "least_gap_within_one_spin_at_the_k_point_eV": 2.22, "energies_of_other_net_spins_above_it_unrelaxed_eV": {"2 μB": 2.12}}, "top_of_the_host's_phonon_bands_in_r²SCAN": "584 cm⁻¹, from the force constants of a perfect cell of 140 sites. Those lack the long-range field of the longest longitudinal optical waves, which may lie higher, or in a gap. Without that field a gap among the optical bands can also close, and a mode in it then isn't listed.", "local_modes": [{"r²SCAN_wavenumber_cm⁻¹": 644, "degeneracy": 1, "lies": "10% above the host's phonon bands", "motion": "It mainly stretches O#2–S#1.", "shares_of_its_kinetic_energy": {"O#2": 0.6, "S#1": 0.28}, "moves_for_a_longest_of_1": {"S#1": "0.48 0.01 0.02", "O#2": "-0.98 -0.18 -0.11"}, "changes_of_bonds_with_those_moves": {"S#1–O#2": 1.48, "S#1–Zn#3": -0.15, "S#1–Zn#4": -0.13, "S#1–Na#5": 0.35}, "direction_of_S#1's_move": "88° from the c axis", "isotopes_in_r²SCAN": [{"change": "³⁴S in place of ³²S at S#1", "wavenumber_cm⁻¹": 639, "shift_cm⁻¹": -5.2}, {"change": "¹⁸O in place of ¹⁶O at O#2", "wavenumber_cm⁻¹": 622, "shift_cm⁻¹": -22.8}], "by_method_cm⁻¹": {"r²SCAN": 644, "HSE06": 713, "PBEsol": 632}, "methods'_range_as_%_of_their_mean": 12.2}, {"r²SCAN_wavenumber_cm⁻¹": 313, "degeneracy": 1, "lies": "in the gap between the host's phonon bands, from 269 to 379 cm⁻¹", "shares_of_its_kinetic_energy": {"S#1": 0.62, "Zn#3": 0.14, "O#2": 0.09, "Zn#4": 0.03}, "moves_for_a_longest_of_1": {"S#1": "-0.06 0.83 -0.56", "O#2": "-0.07 0.26 -0.47", "Zn#3": "0.08 -0.32 0.10", "Zn#4": "-0.01 -0.03 0.15", "Na#5": "0.02 -0.11 0.03"}, "changes_of_bonds_with_those_moves": {"S#1–Zn#3": 1.27, "S#1–Zn#4": -0.66, "S#1–Na#5": -0.34}, "direction_of_S#1's_move": "56° from the c axis", "isotopes_in_r²SCAN": [{"change": "³⁴S in place of ³²S at S#1", "wavenumber_cm⁻¹": 307, "shift_cm⁻¹": -5.9}], "by_method_cm⁻¹": {"r²SCAN": 313, "HSE06": 316, "PBEsol": 311}, "methods'_range_as_%_of_their_mean": 1.5}, {"r²SCAN_wavenumber_cm⁻¹": 298, "degeneracy": 1, "lies": "in the gap between the host's phonon bands, from 269 to 379 cm⁻¹", "motion": "S#1 moves to and fro between Zn#4 and Na#5, lengthening one distance as it shortens the other: an asymmetric stretch.", "shares_of_its_kinetic_energy": {"S#1": 0.61, "Zn#4": 0.14, "Na#5": 0.09, "Zn#3": 0.03, "O#2": 0.02}, "moves_for_a_longest_of_1": {"S#1": "-0.21 0.53 0.83", "O#2": "-0.18 -0.20 -0.05", "Zn#3": "0.04 -0.16 0.01", "Zn#4": "0.08 -0.05 -0.33", "Na#5": "0.07 -0.15 -0.41"}, "changes_of_bonds_with_those_moves": {"S#1–O#2": 0.15, "S#1–Zn#3": 0.46, "S#1–Zn#4": 1.19, "S#1–Na#5": -1.1}, "direction_of_S#1's_move": "34° from the c axis", "isotopes_in_r²SCAN": [{"change": "³⁴S in place of ³²S at S#1", "no_value": "It then mixes with other modes, or no longer counts as local."}], "by_method_cm⁻¹": {"r²SCAN": 298, "HSE06": 302, "PBEsol": 296}, "methods'_range_as_%_of_their_mean": 1.8}], "modes_above_the_bands_on_the_defect's_other_atoms": [{"r²SCAN_wavenumber_cm⁻¹": 629, "atom_with_the_largest_share": "O (70%), 5.9 Å from the nearest light atom, with Zn at 1.86 Å, Zn at 1.97 Å, Zn at 1.98 Å and Zn at 2.01 Å"}, {"r²SCAN_wavenumber_cm⁻¹": 611, "atom_with_the_largest_share": "O (47%), 3.2 Å from the nearest light atom, with Zn at 1.90 Å, Zn at 1.92 Å, Zn at 1.92 Å and Na at 2.18 Å"}, {"r²SCAN_wavenumber_cm⁻¹": 602, "atom_with_the_largest_share": "O (54%), 3.3 Å from the nearest light atom, with Zn at 1.91 Å, Zn at 1.93 Å, Zn at 1.95 Å and Na at 2.17 Å"}], "light_atoms_in_r²SCAN": [{"atom": "S#1", "neighbours_Å": {"O#2": 1.722, "Zn#3": 2.29, "Zn#4": 2.305, "Na#5": 2.713}, "principal_axes": [{"axis": "-1.00 0.05 -0.05", "force_constant_eV/Å²": 18.4, "own_wavenumber_cm⁻¹": 395, "quartiles_cm⁻¹": [170, 220, 640]}, {"axis": "0.07 0.68 -0.73", "force_constant_eV/Å²": 11.2, "own_wavenumber_cm⁻¹": 309, "quartiles_cm⁻¹": [310, 310, 310]}, {"axis": "0.00 0.73 0.69", "force_constant_eV/Å²": 8.61, "own_wavenumber_cm⁻¹": 271, "quartiles_cm⁻¹": [220, 300, 300]}]}], "bonds_by_method_Å": {"S#1–O#2": {"r²SCAN": 1.722, "HSE06": 1.696, "PBEsol": 1.725}}, "host_crystal": {"primitive_cell_Å": ["3.2354 0.0000 0.0000", "-1.6177 2.8020 0.0000", "0.0000 0.0000 5.2115"], "supercell_matrices": {"72 sites": [[-1, -3, -1], [1, 3, -1], [3, 0, -1]]}}, "run_times": ["r²SCAN relaxation, force constants and local modes, in VASP, in the small cell (72 atoms): 14,149 s on 16 vCPUs (AMD EPYC).", "HSE06 relaxation and displacements, in VASP, in the small cell (72 atoms): 4,876 s on 32 vCPUs (AMD EPYC).", "PBEsol relaxation and displacements, in VASP, in the small cell (72 atoms): 849 s on 16 vCPUs (AMD EPYC).", "RPBE relaxation and displacements, in VASP, in the small cell (72 atoms): 1,260 s on 16 vCPUs (AMD EPYC).", "r²SCAN single point at another spin, in VASP, in the small cell (72 atoms): 364 s on 16 vCPUs (AMD EPYC)."]}